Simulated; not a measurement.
{"formula": "Ba5PN5", "space_group": "C2/m", "property": "a calculation that gave no result", "of": {"calculation": "the phonons' Boltzmann equation", "settings": {"functional": "r2SCAN", "temperature": 300, "grain": 100}}, "method": {"name": "the phonons' Boltzmann equation, for the crystal as relaxed in r²SCAN", "program": "dft"}, "caution": "The crystal's structure or ground state is in some doubt; see the notes after the results.", "structure": {"cell": {"a": 10.476, "b": 11.536, "c": 9.324, "beta": 110.57}, "sites": [["Ba", "4i", 0.0757, 0, 0.202], ["Ba", "4i", 0.329, 0, 0.0022], ["Ba", "4i", 0.4008, 0, 0.6352], ["Ba", "8j", 0.1763, 0.2633, 0.7614], ["P", "4g", 0, 0.2412, 0], ["N", "4i", 0.3482, 0, 0.3185], ["N", "8j", 0.054, 0.3252, 0.1559], ["N", "8j", 0.1249, 0.1523, 0.9946]], "relaxed_in": "r²SCAN", "starting_structure": "a guess, made by putting other elements into another crystal's structure, and relaxing or resizing it with learned potentials"}, "ground_state": {"method": "r²SCAN", "program": "dft", "energy_above_hull_meV_per_atom": 0, "magnetic_order": "ferrimagnetic", "kind_of_order_is_decided_in_this_method": false}, "notes_on_the_results": {"notes": ["The conductivity isn't settled, since in 2 of the first 2 pairs of displaced supercells the electrons settled with other magnetic moments than the crystal's at rest. The supercells have other k-points and another smearing than the ground state, which can change a metal's moments too.", "The remaining notes are on the crystal's structure and ground state.", "The magnetic order is undecided, since a rougher run with opposed spins, which are slight within the atomic spheres, ended near or below parallel spins and wasn't followed up. DFT often gives a metal weak moments that the real one lacks, so this one's may not be real.", "The ground state's Fermi level lies about 0.7 eV below a gap of about 0.3 eV, with 2 holes between them for every 22 atoms."]}, "run_times": {"this_calculation": ["Drawing of randomly displaced supercells: 2 s on 4 vCPUs (AMD EPYC).", "r²SCAN single point, 4 runs (spin-polarised): from 99 s (66 atoms, 18 k-points) to 3.6 min (110 atoms, 12 k-points) on 16 vCPUs (AMD EPYC), summing to 11 min.", "Together these used 2.8 vCPU-hours."]}}